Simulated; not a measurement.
{"property": "nucleation of a metal on a surface: a small cluster, flat against heaped", "metal": "Mo", "atoms": 3, "substrate": "bare ZrN(100)", "series": ["Mo clusters on bare ZrN(100), by the number of atoms", "Clusters of 3 atoms on bare ZrN(100), by the metal", "Clusters of 3 Mo atoms, by the substrate"], "slab": "The slab was cut from the bulk crystal, with 4 atomic layers. The lowest 2 are held at the bulk's places. Its cell has 104 atoms. ", "method": "Plane-wave PAW DFT, with a dipole correction, a 3×3 k-mesh and 0.15 eV of Gaussian smearing, from which the energies are extrapolated to none. r²SCAN+rVV10 (cutoff 510 eV) chose the structures. RPBE (510 eV) and PBEsol (510 eV) relaxed those again wherever they give a value, with no wider search. All are on r²SCAN+rVV10's lattice. In the DFT code each final energy had a search for lower electronic states with collinear spins, which doesn't try every magnetic order. There is no spin–orbit, zero-point or thermal term, and no vibrations were calculated. The free atom is in each method's lowest state, which needn't be the real atom's.", "search": "The learned potentials PET-MAD-S v1.6.0 and PET-OMat-S v1.0.0 (with D3) and a third one relaxed 370 random, grown and altered starts, and any that split or came within 4.3 Å of its periodic image was dropped. r²SCAN+rVV10 at 450 eV on a 2×2 k-mesh shifted off Γ began to relax 9 of their low structures, and went on with 2, of which 2 had the full settings. A potential also chose some of the relaxations' steps, but every structure here ends on DFT's own forces (at most 0.06 eV/Å, or 0.08 in the other relaxed methods).", "definitions": "A cluster is heaped if an atom sits on top of others, or stands over 1.2 Å above one and clearly further from the slab, so an upright one counts. Any other is called flat, and can be tilted, puckered or even three-dimensional. Either may be a saddle. One under which a bond of the slab has parted counts apart, as reacted. Reactions, alloying and defects weren't searched for. But for their difference, the energies are of the lower of flat and heaped, and a positive binding is a gain.", "known_errors": "This method missed our own marks against measurements. In r²SCAN+rVV10, dimers' binding on metals had a median error of 47% (0.09 eV; always guessing the measured median gives 34%), too strong in 6 of 14, with the right sign in 10 of 11 changes over 0.1 eV. Lone atoms' binding, nearly all on metals, had a median error of 26% (0.53 eV; always guessing the measured median gives 15%), too strong in 21 of 26, with the right sign in 48 of 62 changes over 0.1 eV. Whether the flat cluster of six is the lower gave the observed wetting in 50 of 59 pairs, and wrongly said 'wets' in 9 and 'does not wet' in 0, while guessing that metals alone are wetted gets 50. No nitride, silica or passivated face was among these. A search of twice the effort from another seed, on 25 random pairs of this sort, ended over 0.1 eV lower for 8 of 129 structures and as much higher for 1 (by at most 1.2 eV, or 11% of that one's binding against free atoms). It found 6 forms that the first hadn't, and missed 3. With a denser mesh (and a metal one layer thicker) or a wider sheet, the binding per atom of 12 clusters of four against free atoms moved by at most 0.09 eV (2%). Heaped less flat moved by at most 0.11 eV (10% of its mean size), but for one case whose new search missed the lowest heap, by 2.0 eV.", "energies_eV": {"binding per atom, against lone adatoms": {"r²SCAN+rVV10": 1.01, "RPBE": 1.03, "PBEsol": 1.19}, "binding of the last atom, against a lone adatom": {"r²SCAN+rVV10": 1.43, "RPBE": 1.38, "PBEsol": 1.61}, "energy per atom over the bulk metal": {"r²SCAN+rVV10": 2.29, "RPBE": 2.21, "PBEsol": 2.31}, "binding per atom, against free atoms": {"r²SCAN+rVV10": 3.7, "RPBE": 3.44, "PBEsol": 4.81}}, "agreement_on_the_sign": {"binding per atom, against lone adatoms": "all 3 methods agree"}, "forms_not_found": {"heaped": "Of the heaped structures that r²SCAN+rVV10 followed, 1 became flat."}, "structures_in_r²SCAN+rVV10": {"surface_cell_ang": [[11.67, 0.0], [0.0, 11.67]], "flat": {"shape": "planar", "raised_atoms": 0, "distances_between_neighbours_ang": [2.37, 2.37], "each_atom's_nearest_in_the_slab_ang": ["N 2.04", "N 2.04", "N 2.04"], "heights_over_the_clean_slab's_highest_atom_but_H_ang": [1.83, 1.87, 1.87], "largest_move_of_a_slab_atom_but_H_ang": 0.19, "bader_charge_e": -0.51, "atoms'_Hirshfeld_moments_muB": [0.6, 0.0, 0.5], "moment_of_the_cell_muB": 1.2, "work_function_eV": 3.31, "binding_within_the_cluster_lifted_off_and_frozen_eV": 3.95, "binding_of_that_frozen_cluster_to_the_slab_eV": 7.15, "distance_to_its_periodic_image_ang": 8.2, "atoms_from_its_middle_ang": ["Mo -0.20 1.01 -0.03", "Mo 1.86 -0.15 0.01", "Mo -1.66 -0.86 0.01"], "nearest_slab_atoms_ang": ["N -0.29 1.47 -2.01", "N 2.39 -0.32 -1.96", "N -2.08 -1.21 -1.96", "Zr 0.19 -0.96 -1.97", "Zr 2.02 1.98 -1.85", "Zr -2.63 1.06 -1.85", "Zr 2.87 -2.61 -1.92", "Zr -1.64 -3.52 -1.92", "Zr -0.75 3.76 -1.92"]}}, "lone_adatom": {"binding_against_the_free_atom_eV": {"r²SCAN+rVV10": 2.69, "RPBE": 2.41, "PBEsol": 3.62}, "in_r²SCAN+rVV10": {"each_atom's_nearest_in_the_slab_ang": ["N 1.96"], "heights_over_the_clean_slab's_highest_atom_but_H_ang": [1.73], "largest_move_of_a_slab_atom_but_H_ang": 0.23, "bader_charge_e": -0.53, "atoms'_Hirshfeld_moments_muB": [0.7], "moment_of_the_cell_muB": 0.4, "work_function_eV": 2.47}}, "free_atom's_unpaired_electrons": {"r²SCAN+rVV10": 6.0, "RPBE": 6.0, "PBEsol": 6.0}, "bulk_metal_cohesive_energy_eV": {"r²SCAN+rVV10": 5.99, "RPBE": 5.65, "PBEsol": 7.12}, "clean_slab_in_r²SCAN+rVV10": {"work_function_eV": 2.29}, "other_runs": "Those of the lone adatom, the clean slab and the other references are in this pair's record of two atoms, and each smaller cluster's in its own.", "run_times": ["relaxations with a learned potential, and not DFT, 3 runs (107 atoms): 1 to 18 s each on one shared H100.", "search for a cluster's structures on the learned potential PET-MAD-S v1.6.0 (107 atoms): 366 s on 8 vCPUs (Intel Xeon).", "search for a cluster's structures on the learned potential PET-OMat-S v1.0.0 (107 atoms): 478 s on 8 vCPUs (AMD EPYC).", "r²SCAN+rVV10 points of a first look at a cluster, in the DFT code, 4 runs (107 atoms): 238 to 895 s each on 16 vCPUs (AMD EPYC, Intel Xeon).", "r²SCAN+rVV10 points of a first look at a cluster (first steps chosen on PET-OMat-S v1.0.0, corrected to them), in the DFT code, 2 runs (107 atoms): 286 to 546 s each on 16 vCPUs (AMD EPYC, Intel Xeon).", "r²SCAN+rVV10 points of a first look at a cluster (first steps chosen on PET-MAD-S v1.6.0, corrected to them), in the DFT code, 3 runs (107 atoms): 255 to 683 s each on 16 vCPUs (AMD EPYC, Intel Xeon).", "r²SCAN+rVV10 points that relax a cluster (first steps chosen on PET-MAD-S v1.6.0, corrected to them), in the DFT code (107 atoms): 838 s on 16 vCPUs (AMD EPYC).", "r²SCAN+rVV10 points that relax a cluster, with the search for lower states (first steps chosen on PET-MAD-S v1.6.0, corrected to them), in the DFT code (107 atoms): 1,437 s on 32 vCPUs (AMD EPYC).", "r²SCAN+rVV10 points that relax a cluster, with the search for lower states, in the DFT code (107 atoms): 2,196 s on 32 vCPUs (Intel Xeon).", "RPBE points that relax a cluster, with the search for lower states (first steps chosen on PET-MAD-S v1.6.0, corrected to them), in the DFT code (107 atoms): 1,311 s on 32 vCPUs (AMD EPYC).", "PBEsol points that relax a cluster, with the search for lower states (first steps chosen on PET-MAD-S v1.6.0, corrected to them), in the DFT code (107 atoms): 1,756 s on 32 vCPUs (AMD EPYC).", "r²SCAN+rVV10 single points of a cluster lifted off its slab, with the search for lower states, in the DFT code (3 atoms): 163 s on 8 vCPUs (Intel Xeon)."]}